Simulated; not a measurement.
{"reaction": "Hf(N(CH3)2)3Cp + SiH2Cl2 → Hf(N(CH3)2)2CpCl + SiH2ClN(CH3)2", "what": "Exchange of ligands in the gas: N(CH3)2 on Hf changes places with Cl on the Si of SiH2Cl2.", "abbreviations": {"Cp": "cyclopentadienyl, C5H5"}, "about": "One reaction of two uncharged molecules in the gas. The first is a precursor for atomic layer or chemical vapour deposition, a fragment of one or the product of its earlier exchanges, and the other a co-reactant, etchant, by-product or radical that it may meet. Such reactions run where doses overlap, and are only analogues of those on a surface. The reaction was listed by rule, so the same pair may react faster in another way, and its molecules may never have been made. Each is taken as a monomer, though some, such as BH3 and many of Al's, dimerise. Formulas show which atoms are joined, and no multiple bonds.", "method": {"program": "PySCF 2.15.1, in Gaussian basis sets with density fitting. Elements beyond Kr have scalar-relativistic core potentials, and lighter ones no relativity.", "search": "The learned potential OrbMol-v2 searched each molecule's shapes, conformers and spins. It sought the path from random guesses with the bonds half made, and by drawing the free molecules together, and followed each saddle down on both sides. Isomers of one complex are taken to interconvert freely.", "structures": "The lowest few forms of each molecule and the lowest path's saddles were relaxed in ωB97X-D3(BJ), in def2-TZVP with def2-SVP on C and H. So were that path's intermediates, and the reactants' complex and the deepest one where the potential binds them by over 34 kJ/mol, in one whole spin. That functional also gave the harmonic vibrations (by finite differences), the dipoles, the Mayer bond orders and the Hirshfeld charges, whose free atoms are spherical, spin-restricted Hartree–Fock ones.", "energies": "Single points on those structures in def2-TZVPD, with no counterpoise correction. ωB97M-V is the main method, and each molecule has the spin that is lowest in it. Open shells are unrestricted, and so is a singlet saddle, pair's complex or molecule with a partly filled d shell, where ωB97X-D3(BJ) finds that lower. Those states were tested for stability only in that functional, from which the others start. The d⁰ molecules of Cr, Ru and Os were tested too, unless a doubt says otherwise, but are taken as open shells only where all four functionals prefer that by 8 kJ/mol or more, since exact exchange favours it. Other singlet molecules are restricted and untested. r²SCAN has no exact exchange, and usually puts barriers too low. Spin–orbit coupling is left out, but for the levels of free O, OH and halogen atoms, which are from separate first-order PBE0 runs in our DFT code.", "thermal_terms": "Ideal gases at 1 bar, of rigid rotors with unscaled harmonic vibrations, each in one conformer. The entropy of modes under about 100 cm⁻¹ is damped by Grimme's formula. All the methods share these terms.", "rates": "Transition-state theory from the free reactants over each saddle, with Eckart's tunnelling. That is in series with their meeting, as hard spheres 5 Å across, and with the products' parting, by detailed balance with such a meeting (or for a single product, with its falling apart at kT/h). They're forward rates, in the limit of high pressure, with any complex in a steady state. An error of 10 kJ/mol changes one eightfold at 300 °C. The shared entropies' error can be tenfold too, and isn't in the spread."}, "known_errors": ["Against measurements on small molecules, ωB97M-V missed three of our five marks. Its reaction enthalpies are off by 7 kJ/mol on average (8%) in 27 cases with no transition metal, which passed, and by 20 (24%) in 14 with one, which missed. Its 16 rates of abstraction are off threefold on average, which passed. Its 12 other rates are off twentyfold, and their changes between like cases by 106%, which missed. The worst are its only two of transition metals: Ti(NMe2)4 with NH3 is ten million times too slow, for no known reason, and Fe(CO)4 with H2, which changes spin, 20,000 times too fast. Its 20 activation energies are off by 7 kJ/mol (42%), which missed. In that order CCSD(T), which lacks that Ti case, is off by 6%, 16%, elevenfold, eightfold and 21%. Four more cases have no calculated rate. Nearly all the rates are of silanes and germanes, and none is of Mo, W, Ru, Rh or Ir, nor of an exchange between centres, a silylation, an addition to an oxo or a transfer of O.", "In 47 random cases with a rate, most of them small, a separate search from other random starts gave one over ten times higher in 1 (2%), by 300,000 times, and over ten times lower in 2.", "DFT refines only the potential's lowest saddle for a stage, unless that fails. "], "molecules": {"Hf(N(CH3)2)3Cp": {"spin": "singlet", "reacting_bonds": ["Hf–N 2.05 Å, order 1.04"], "charges_e": ["Hf +0.63"], "dipole_D": 0.23, "symmetry_number": 1}, "SiH2Cl2": {"spin": "singlet", "reacting_bonds": ["Si–Cl 2.04 Å, order 1.18"], "charges_e": ["Si +0.35"], "dipole_D": 1.23, "symmetry_number": 2}, "Hf(N(CH3)2)2CpCl": {"spin": "singlet", "reacting_bonds": ["Hf–Cl 2.41 Å, order 1.01"], "charges_e": ["Hf +0.58"], "dipole_D": 3.11, "symmetry_number": 1}, "SiH2ClN(CH3)2": {"spin": "singlet", "reacting_bonds": ["Si–N 1.70 Å, order 1.21"], "charges_e": ["Si +0.36"], "dipole_D": 2.21, "symmetry_number": 1}}, "reaction_enthalpy_at_298_K_kJ_mol": {"ωB97M-V": -94.4, "PW6B95-D3(BJ)": -95.1, "PBE0-D3(BJ)": -94.8, "r²SCAN-D4": -93.8, "range": "1.3 kJ/mol, 1% of their mean size", "signs": "agree"}, "of_which_zero_point_kJ_mol": 5.2, "reaction_entropy_at_298_K_J_mol_K": 4.1, "ωB97M-V_reaction_free_energy_at_1_bar_kJ_mol": {"100 °C": -96.0, "200 °C": -96.5, "300 °C": -96.9, "400 °C": -97.3}, "paths": [{"whole_spin": "singlet", "tries": 296, "path": "The lowest found. A lower one may exist.", "stages": [{"saddle_between": "the reactants' complex and the products' complex, by descents on the potential, whose saddle is like this one", "imaginary_mode_cm-1": "80i", "enthalpy_over_the_free_reactants_at_298_K_kJ_mol": {"ωB97M-V": -4.4, "PW6B95-D3(BJ)": -15.9, "PBE0-D3(BJ)": -1.6, "r²SCAN-D4": 6.3, "range": "22.2 kJ/mol, of values near zero", "signs": "differ"}, "of_which_zero_point_kJ_mol": 15.7, "entropy_at_298_K_J_mol_K": -237.9, "parting": ["Hf–N 2.53 Å, order 0.24", "Si–Cl 2.20 Å, order 0.85"], "forming": ["Hf–Cl 2.79 Å, order 0.37", "Si–N 1.77 Å, order 0.95"], "other_bonds_between_the_two": ["Hf–Si 2.96 Å, order 0.21", "Hf–H 2.08 Å, order 0.34"], "charge_on_the_first_reactants_atoms_e": 0.15, "structure_Å": "Hf 0.00 0.00 0.00; C 3.18 1.27 -0.04; H 2.80 2.27 0.22; H 4.18 1.37 -0.49; H 3.26 0.70 0.89; N 2.25 0.61 -0.97; C 2.27 1.31 -2.27; H 1.49 0.91 -2.93; H 2.08 2.37 -2.11; H 3.25 1.19 -2.77; C -1.93 1.52 -2.03; H -2.33 0.51 -2.17; H -1.66 1.91 -3.03; H -2.76 2.16 -1.65; N -0.79 1.53 -1.14; C -0.24 2.87 -1.05; H 0.65 2.89 -0.40; H 0.05 3.26 -2.04; H -0.98 3.58 -0.62; C -0.05 2.16 2.22; H 0.64 2.97 2.52; H -0.76 2.58 1.49; H -0.63 1.89 3.12; N 0.66 1.02 1.67; C 1.43 0.36 2.70; H 0.80 0.03 3.55; H 1.95 -0.53 2.30; H 2.22 1.03 3.12; C -2.03 -1.47 -0.42; H -2.35 -1.61 -1.45; C -1.10 -2.28 0.27; H -0.59 -3.15 -0.14; C -0.95 -1.76 1.58; H -0.29 -2.16 2.35; C -1.78 -0.63 1.70; H -1.88 0.01 2.58; C -2.45 -0.44 0.46; H -3.15 0.36 0.23; Cl 0.72 -1.56 -2.20; Si 2.53 -1.14 -1.02; H 1.53 -1.39 0.20; H 3.60 -1.61 -0.10; Cl 3.75 -1.56 -2.71"}], "lowest_complexes_found": [{"what": "the reactants' complex", "enthalpy_over_the_free_reactants_at_298_K_kJ_mol": {"ωB97M-V": -34.6, "PW6B95-D3(BJ)": -39.6, "PBE0-D3(BJ)": -35.5, "r²SCAN-D4": -26.8, "range": "12.8 kJ/mol, 38% of their mean size", "signs": "agree"}, "entropy_at_298_K_J_mol_K": -222.8, "parting": ["Hf–N 2.30 Å, order 0.42", "Si–Cl 2.08 Å, order 1.12"], "forming": ["Hf–Cl 4.09 Å, order 0.04", "Si–N 1.82 Å, order 0.83"], "other_bonds_between_the_two": ["Hf–Si 3.09 Å, order 0.19", "Hf–H 2.03 Å, order 0.36"], "charge_on_the_first_reactants_atoms_e": 0.26}]}], "rates": {"°C": [100, 200, 300, 400], "log10_rate_constant_cm3_per_molecule_and_s": {"ωB97M-V": [-18.2, -18.0, -17.9, -17.8], "PW6B95-D3(BJ)": [-16.5, -16.8, -16.8, -16.9], "PBE0-D3(BJ)": [-18.5, -18.3, -18.1, -18.0], "r²SCAN-D4": [-19.7, -19.2, -18.9, -18.6], "range": [3.2, 2.4, 2.1, 1.7]}, "ωB97M-V_log10_chance_per_collision": [-8.5, -8.5, -8.4, -8.3], "ωB97M-V_limited_at_300_°C_by": "a saddle", "ωB97M-V_tunnelling_factor_at_the_highest_saddle": [1.0, 1.0, 1.0, 1.0]}, "doubts": ["Some of these results are doubtful; see the notes after them."], "notes_on_the_results": {"doubts": ["Its highest saddle lies below the free reactants in electronic energy, where transition-state theory overstates the rate. No barrier was sought on the way into the complex before it."]}, "run_times": ["search over shapes, conformers and spins, with the learned potential OrbMol-v2, 2 runs (30 to 38 atoms): 176 to 230 s each on 16 vCPUs (AMD EPYC).", "ωB97X-D3(BJ) relaxations and vibrations, and single points in four functionals, in PySCF, 2 runs (30 to 38 atoms): 3,010 to 7,710 s each on 16 vCPUs (AMD EPYC).", "search over shapes, conformers and spins, with the learned potential OrbMol-v2, 2 runs (5 to 13 atoms): 13 to 32 s each on 4 vCPUs (AMD EPYC, Intel Xeon).", "ωB97X-D3(BJ) relaxations and vibrations, and single points in four functionals, in PySCF (5 atoms): 66 s on 4 vCPUs (AMD EPYC).", "ωB97X-D3(BJ) relaxations and vibrations, and single points in four functionals, in PySCF (13 atoms): 227 s on 8 vCPUs (Intel Xeon).", "search for a reaction's path, with the learned potential OrbMol-v2 (43 atoms): 4,356 s on 16 vCPUs (AMD EPYC).", "ωB97X-D3(BJ) saddle search and vibrations, and single points in four functionals, in PySCF (43 atoms): 14,719 s on 32 vCPUs (AMD EPYC).", "ωB97X-D3(BJ) relaxation of a complex, its vibrations, and single points in four functionals, in PySCF (43 atoms): 10,029 s on 32 vCPUs (AMD EPYC).", "search for a reaction's path, with the learned potential OrbMol-v2 (43 atoms): 3,444 s on 32 vCPUs (AMD EPYC)."]}